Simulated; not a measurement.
{"material": "I-42d CuGaS₂(110) on Fd-3m Si(110)", "family": "junctions of semiconductors and insulators", "design": {"substrate": "Si", "film": "CuGaS2", "fit": 1}, "method": "One abrupt interface between two stoichiometric slabs in vacuum, at 0 K, with the film strained to the substrate. Indices are on the axes of each space group's standard setting. Each crystal was relaxed beforehand in r²SCAN+rVV10 in VASP. The learned potential PET-MAD ranked its faces and endings, and with D3 chose the arrangement, and but for magnetic metals and some other magnets set the film's thinning and inner displacements and each slab's far face, which DFT holds as they are. r²SCAN+rVV10 in our DFT code (PAW, 480 eV, dipole correction) relaxed up to 6 Å on each side of the interface, and the same atoms of each slab alone, for up to three pairs of endings. The values are those of the pair with the highest work of separation less the cost of its two cuts, which is the potential's less what the bare slabs gain in DFT. Band edges are those of the unstrained bulk crystals in HSE06, plus any spin–orbit shift from r²SCAN in VASP, lined up by the atoms' potentials in each slab's middle, and followed to the interface along any field there.", "check_against_measurements": {"summary": "The valence offsets were compared with published measurements on 103 pairs, whatever face was measured, and the conduction offsets on 40, many of them derived from measured gaps. They were 0.91 and 0.93 eV off (root mean square). Half of the valence offsets were within 0.38 eV, but 19 missed by over 1 eV, and the worst by 3.9 eV. Sorted afterwards, those with a face that is said to be made neutral by a partly filled plane, or with a warning of a field, did no better than predicting no change, and those with a gap of over 6 eV were about 1.2 eV off. The work and the dipole are unchecked. About a fifth of the library was added after this comparison: most of its magnets, ordered alloys and semimetals, every crystal of over 24 atoms, and those with Pr, Nd or a noble gas.", "properties": {"valence offset": {"bar": "missed, with a mean error in a change of 0.92 eV, against a bar of 0.35 and 1.76 for predicting no change", "least_change_taken_as_resolved": "0.95 eV"}, "conduction offset": {"bar": "missed, with a mean error in a change of 0.70 eV, against a bar of 0.35 and 1.42 for predicting no change", "least_change_taken_as_resolved": "0.95 eV"}}}, "known_limit": "Our DFT code often warns that a k-mesh, which is shifted off Γ, lacks the crystal's symmetry. For 107 bulk crystals with that warning, the HSE06 gaps were within 0.1 eV of VASP's. Its effect on the slabs is untested.", "warnings": ["Nothing tests how far the two crystals would react in time, or whether this interface could be grown. Other faces, endings or oxygen contents can give very different values."], "caution": "Some of these results are doubtful; see the notes after them.", "substrate": {"formula": "Si", "space_group": "Fd-3m", "lattice_lengths_A": [5.431, 5.431, 5.431], "face": "(110)", "cells_in_the_ending": 1, "outer_planes_before_relaxing": "Si₂, Si₂ at 1.9 Å", "hse06_gap_eV": 1.12, "r2scan_rvv10_gap_without_spin_orbit_coupling_eV": 0.72, "spin_orbit_coupling_included": false, "bare_ionisation_energy_eV": 5.53, "bare_electron_affinity_eV": 4.41}, "film": {"formula": "CuGaS2", "space_group": "I-42d", "lattice_lengths_A": [5.306, 5.306, 10.462], "face": "(110)", "cells_in_the_ending": 1, "outer_planes_before_relaxing": "CuGaS₂, CuGaS₂ at 1.9 Å", "on_the_relaxed_bare_face": "each element's outermost atom lies at a depth of 0.0 Å for S, 0.7 Å for Cu and 0.8 Å for Ga", "note": "The lattice lengths are the unstrained crystal's, and the bare levels the strained film's.", "hse06_gap_eV": 2.18, "r2scan_rvv10_gap_without_spin_orbit_coupling_eV": 1.28, "spin_orbit_coupling_included": true, "bare_ionisation_energy_eV": 6.04, "bare_electron_affinity_eV": 3.85}, "fit": "1 cell of CuGaS₂(110) on 2 of Si(110), with [1-1-1] along [1-1-2], in 41.7 Å² and 100 atoms; the film is strained by +3.8% and +2.4% in the plane and −2.3% along its normal", "values": {"valence_offset_eV": -0.7, "conduction_offset_eV": 0.37, "work_of_separation_J_per_m2": 2.15, "shortest_distance_across_A": 2.23, "interface_dipole_eV": -0.19, "alignment": "straddling (type I), with the lower conduction edge in Si and the higher valence edge in Si"}, "standard_errors": {}, "definitions": {"valence_offset_eV": "The film's valence edge less the substrate's.", "conduction_offset_eV": "The film's conduction edge less the substrate's.", "work_of_separation_J_per_m2": "The energy to part the interface into two relaxed slabs, with the film still strained.", "shortest_distance_across_A": "The shortest distance between an atom of the substrate and one of the film.", "interface_dipole_eV": "How far joining raises the film's levels against the substrate's, from where a common vacuum level puts them."}, "search": ["the learned potential PET-MAD, with D3's dispersion, relaxed 32 placings, and has a work of separation of 2.14 J/m² for this one", "Si ends, before relaxing and in one cell of its face, in Si₂, Si₂ at 1.9 Å", "CuGaS₂ ends, before relaxing and in one cell of its face, in CuGaS₂, CuGaS₂ at 1.9 Å", "the far face of Si, away from the interface, is capped with hydrogen, which the count of atoms includes"], "other_endings": [], "bonding": "shortest distance across 2.23 Å (S–Si, the film's atom first); contacts within 1.17 times their covalent radii and 0.7 Å of both atoms' shortest: S–Si 4.8 per nm² at 2.23–2.28 Å, Cu–Si 2.4 per nm² at 2.26 Å, Ga–Si 2.4 per nm² at 2.39 Å", "structure": {"cell_A": [[3.84, 5.431, 0.0], [-3.84, 5.431, 0.0], [0.0, 0.0, 57.6]], "symbols": "Si Si Si Si Si Si Si Si Si Si Si Si Si Si Si Si Si Si Si Si Si Si Si Si H H Si Si Si Si Si Si Si Si Si Si Si Si Si Si Si Si Si Si Si Si Si Si Si Si H H S Cu Ga S S Cu Ga S S Cu Ga S S Cu Ga S S Cu Ga S S Cu Ga S S Cu Ga S S Cu Ga S S Cu Ga S S Cu Ga S S Cu Ga S S Cu Ga S", "substrate_atoms": 52, "positions_from_the_learned_potential_A": [[0.01, 1.35, 7.73], [-1.91, 5.45, 7.73], [1.93, 4.08, 9.63], [0.01, 2.72, 9.63], [0.0, 1.36, 11.54], [-1.92, 5.44, 11.54], [1.92, 4.07, 13.46], [-0.0, 2.72, 13.46], [-0.0, 1.36, 15.38], [-1.92, 5.43, 15.38], [1.92, 4.07, 17.3], [-0.0, 2.72, 17.3], [0.0, 1.36, 19.22], [-1.92, 5.43, 19.22], [1.92, 4.07, 21.14], [0.0, 2.72, 21.14], [0.0, 1.36, 23.06], [-1.92, 5.43, 23.06], [1.92, 4.07, 24.96], [-0.0, 2.71, 24.99], [-0.02, 1.34, 26.91], [-1.92, 5.43, 26.85], [1.92, 4.23, 28.92], [0.06, 2.81, 28.76], [0.01, 2.22, 6.51], [-1.91, 4.58, 6.51], [0.01, 6.79, 7.73], [1.93, 5.45, 7.73], [-1.91, 4.08, 9.63], [0.01, 8.15, 9.63], [0.0, 6.79, 11.54], [1.92, 5.44, 11.54], [-1.92, 4.07, 13.46], [-0.0, 8.15, 13.46], [0.0, 6.79, 15.38], [1.92, 5.43, 15.38], [-1.92, 4.07, 17.3], [-0.0, 8.15, 17.3], [0.0, 6.79, 19.22], [1.92, 5.43, 19.22], [-1.92, 4.07, 21.14], [0.0, 8.15, 21.14], [0.0, 6.79, 23.06], [1.92, 5.43, 23.06], [-1.92, 4.06, 24.95], [-0.01, 8.14, 24.98], [0.0, 6.78, 26.9], [1.91, 5.4, 26.89], [-1.93, 4.07, 28.74], [-0.07, 8.22, 28.78], [0.01, 7.65, 6.51], [1.93, 4.58, 6.51], [1.98, 4.42, 50.8], [-0.02, 3.45, 50.32], [0.15, 8.93, 50.28], [-1.88, 4.4, 51.09], [0.04, 1.63, 49.0], [-1.96, 5.58, 49.14], [1.92, 5.82, 49.01], [-0.04, 7.05, 49.03], [-1.88, 4.37, 47.17], [0.01, 8.52, 47.23], [0.05, 3.05, 47.18], [1.94, 4.4, 47.16], [0.02, 7.11, 45.35], [1.94, 5.8, 45.34], [-1.89, 5.78, 45.34], [0.03, 1.67, 45.34], [1.95, 4.39, 43.52], [0.02, 3.09, 43.51], [0.02, 8.5, 43.51], [-1.9, 4.39, 43.5], [0.02, 1.67, 41.69], [-1.9, 5.8, 41.68], [1.95, 5.78, 41.68], [0.03, 7.11, 41.67], [-1.89, 4.39, 39.85], [0.02, 8.52, 39.85], [0.02, 3.07, 39.85], [1.94, 4.39, 39.84], [0.02, 7.11, 38.02], [1.94, 5.8, 38.02], [-1.89, 5.78, 38.01], [0.03, 1.67, 38.01], [1.95, 4.39, 36.19], [0.02, 3.09, 36.19], [0.02, 8.5, 36.18], [-1.9, 4.39, 36.18], [0.03, 1.68, 34.33], [-1.89, 5.83, 34.39], [1.94, 5.79, 34.38], [0.03, 7.11, 34.33], [-1.9, 4.42, 32.55], [0.04, 8.53, 32.51], [0.01, 3.12, 32.54], [1.95, 4.4, 32.54], [-0.01, 7.09, 30.7], [1.87, 5.7, 30.65], [-1.83, 5.61, 30.56], [-0.0, 1.61, 30.7]], "relaxed_positions_A": [[0.01, 1.35, 7.73], [-1.91, 5.45, 7.73], [1.93, 4.08, 9.63], [0.01, 2.72, 9.63], [0.0, 1.36, 11.54], [-1.92, 5.44, 11.54], [1.92, 4.07, 13.46], [0.0, 2.72, 13.46], [0.0, 1.36, 15.38], [-1.92, 5.43, 15.38], [1.92, 4.07, 17.3], [0.0, 2.72, 17.3], [0.0, 1.36, 19.22], [-1.92, 5.43, 19.22], [1.92, 4.07, 21.14], [0.0, 2.72, 21.14], [0.0, 1.36, 23.06], [-1.92, 5.43, 23.06], [1.92, 4.07, 24.97], [0.0, 2.71, 24.99], [-0.02, 1.34, 26.92], [-1.92, 5.44, 26.86], [1.93, 4.22, 28.92], [0.06, 2.82, 28.77], [0.01, 2.22, 6.51], [-1.91, 4.58, 6.51], [0.01, 6.79, 7.73], [1.93, 5.45, 7.73], [-1.91, 4.08, 9.63], [0.01, 8.15, 9.63], [0.0, 6.79, 11.54], [1.92, 5.44, 11.54], [-1.92, 4.07, 13.46], [0.0, 8.15, 13.46], [0.0, 6.79, 15.38], [1.92, 5.43, 15.38], [-1.92, 4.07, 17.3], [0.0, 8.15, 17.3], [0.0, 6.79, 19.22], [1.92, 5.43, 19.22], [-1.92, 4.07, 21.14], [0.0, 8.15, 21.14], [0.0, 6.79, 23.06], [1.92, 5.43, 23.06], [-1.92, 4.06, 24.96], [-0.01, 8.14, 24.99], [0.01, 6.78, 26.92], [1.91, 5.4, 26.9], [-1.94, 4.08, 28.77], [-0.07, 8.22, 28.79], [0.01, 7.65, 6.51], [1.93, 4.58, 6.51], [1.99, 4.43, 50.83], [-0.02, 3.45, 50.34], [0.15, 8.94, 50.3], [-1.88, 4.4, 51.11], [0.04, 1.63, 49.02], [-1.95, 5.59, 49.17], [1.92, 5.82, 49.03], [-0.03, 7.05, 49.05], [-1.88, 4.37, 47.2], [0.02, 8.52, 47.25], [0.05, 3.06, 47.21], [1.94, 4.41, 47.18], [0.02, 7.11, 45.37], [1.94, 5.81, 45.37], [-1.89, 5.79, 45.37], [0.03, 1.68, 45.36], [1.95, 4.4, 43.54], [0.03, 3.09, 43.54], [0.02, 8.5, 43.54], [-1.9, 4.39, 43.53], [0.02, 1.68, 41.71], [-1.9, 5.81, 41.7], [1.95, 5.79, 41.7], [0.03, 7.11, 41.7], [-1.89, 4.4, 39.88], [0.03, 8.52, 39.87], [0.02, 3.07, 39.87], [1.94, 4.39, 39.86], [0.02, 7.11, 38.05], [1.94, 5.81, 38.04], [-1.89, 5.79, 38.04], [0.03, 1.68, 38.03], [1.95, 4.4, 36.21], [0.03, 3.09, 36.21], [0.02, 8.5, 36.21], [-1.9, 4.39, 36.2], [0.02, 1.69, 34.35], [-1.89, 5.82, 34.38], [1.94, 5.8, 34.39], [0.03, 7.12, 34.36], [-1.9, 4.41, 32.56], [0.02, 8.52, 32.51], [0.02, 3.12, 32.54], [1.94, 4.41, 32.56], [0.0, 7.08, 30.71], [1.89, 5.69, 30.64], [-1.83, 5.63, 30.59], [-0.01, 1.61, 30.71]], "largest_force_eV_per_A": 0.036}, "notes_on_the_results": {"warnings": ["Alone, the slab of Si has states deep in its gap, as a face that isn't fully reconstructed does. Its bare levels, the dipole and the work may therefore be far from a real surface's, and so may the line-up where the crystals hardly bond."]}, "run_times": ["structure search with the learned potential PET-MAD and D3 (100 atoms): 145 s on 16 vCPUs (AMD EPYC).", "r²SCAN+rVV10 potentials and edges of a bulk crystal in our DFT code, 2 runs (2 to 8 atoms): 5 to 7 s each on 16 vCPUs (AMD EPYC, Intel Xeon).", "HSE06 band edges of a bulk crystal in our DFT code, 2 runs (2 to 8 atoms): 6 to 11 s each on 16 vCPUs (AMD EPYC, Intel Xeon).", "r²SCAN+rVV10 relaxation of a slab in our DFT code, 3 runs (48 to 100 atoms): 69 to 232 s each on 16 vCPUs (AMD EPYC).", "r²SCAN+rVV10 single point of a slab in our DFT code, 3 runs (48 to 100 atoms): 18 to 216 s each on 16 vCPUs (AMD EPYC, Intel Xeon)."]}